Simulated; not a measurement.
{"formula": "La4Ge2As", "space_group": "I-42d", "property": "a calculation that gave no result", "of": {"calculation": "magnetocrystalline anisotropy", "settings": {"functional": "r2SCAN", "self-consistent": false}}, "method": {"name": "magnetocrystalline anisotropy, for the crystal as relaxed in r²SCAN", "program": "dft"}, "caution": "The crystal's structure or ground state is in some doubt; see the notes after the results.", "structure": {"cell": {"a": 9.344, "c": 9.33}, "sites": [["La", "16e", 0.0676, 0.1846, 0.3095], ["Ge", "8d", 0.3742, 0.25, 0.125], ["As", "4a", 0, 0, 0]], "relaxed_in": "r²SCAN", "starting_structure": "a guess, made by putting other elements into another crystal's structure, and relaxing or resizing it with learned potentials"}, "ground_state": {"method": "r²SCAN", "program": "dft", "energy_above_hull_meV_per_atom": 14, "magnetic_order": "ferromagnetic", "kind_of_order_is_decided_in_this_method": false}, "notes_on_the_results": {"notes": ["The anisotropy is not settled, since the spins' response to spin–orbit coupling could not be solved.", "The remaining notes are on the crystal's structure and ground state.", "The magnetic order is undecided, since the lowest states are too close to rank with confidence. DFT often gives a metal weak moments that the real one lacks, so this one's may not be real."]}, "run_times": {"this_calculation": ["r²SCAN single point with force-theorem magnetic anisotropy, stopped by an error (14 atoms, 5×5×5 k-mesh, spin-polarised): 2.0 min on 16 vCPUs (AMD EPYC)."]}}